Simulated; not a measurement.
{"property": "cleavage with guests", "host": "MoSi2", "host_structure": "C11b", "plane": "(0 0 1)", "guest": "Al on Mo sites", "coverage": "2.44 per nm², which is 1 in 4 of the plane's own cells", "series": ["The cleavage of C11b MoSi2 on (0 0 1), with guests on Mo sites, 1 in 4 cells", "The cleavage of C11b MoSi2 on (0 0 1), with Al on Mo sites"], "definition": "The guests lie in an ordered sheet at the cut. The work of separation is the energy to part the crystal at a cut, per unit area, and so is the sum of the two new faces' energies. The rigid one moves the two sides apart with no atom relaxed, and the traction is its slope with the opening. The relaxed work's change for each guest is the guest's energy on the new face less that in the crystal, which is the segregation energy in Rice and Wang's theory of embrittlement. A negative one weakens the crystal. The number of guests is fixed, as in a fast fracture, and every cell is neutral. The relaxed work takes them from their lowest form in the crystal to their lowest on a face, and the rigid one parts the crystal as it has relaxed around them. The rigid values are those of one cut. The cut one layer further along, or one that leaves the guests on the other half, can be weaker. Other defects of the same atoms in the crystal, such as an interstitial guest beside a vacancy, weren't searched, and may be lower. The z axis is the plane's normal, so a slab's upper face is (0 0 1).", "method": "r²SCAN in VASP 6.6.1 (a patched build), on 36 sites that are 11.7 Å thick, in a cell of 6.40 × 6.40 Å, with about 12.5 Å of vacuum once they're apart. The learned potential PET-MAD ranked the plane's cuts, of which r²SCAN's lowest was taken, and searched the clean faces for a reconstruction in this cell. It then relaxed the guest from the faces' outermost Mo sites, and from each sort of Mo site in the crystal, in 22 relaxations. r²SCAN relaxed the lowest forms, and every value and structure here is DFT's. In the crystal the plane's lattice and the cell's lean were held, and its height relaxed on the coarser mesh, so the traction at no opening isn't quite zero. The guest was given no moment of its own in its relaxations. In the guest's relaxations, the host's own atoms were given moments only on a face whose clean form has some. Proposed forms in which a layer peels off were left out, since in a metastable crystal they begin another phase. So were clean faces on which the search's heat or hard shakes had put an atom on another element's site, or sunk one metal below another, which takes diffusion. The slab's middle, with 12 of its atoms, was held as in the crystal. The rest was relaxed on 16 k-points, and the energy is on 49 k-points, with Methfessel–Paxton smearing of 0.2 eV and, where its faces differ, a dipole correction. A relaxation had that only if the slab has a gap and its two vacuum levels differ by over 1 eV. The closed cell has the same points in the plane, and its cut was opened by lengthening its third vector, with fewer points along that as it opens, which can move the curve's tail by up to 3% of the work. All values are from plane waves to 600 eV and the PAW datasets Mo_sv_GW, Si and Al. Stresses were corrected for the basis's Pulay stress. Moments, parallel on each face, were tried on any d elements among the atoms that lose bonds. A magnetic state is given if it's over 4 meV lower, so where moments are just setting in, a traction can be too high by a few per cent of the peak. PBEsol, RPBE and r²SCAN+rVV10 repeated the key energies, and the traction at r²SCAN's peak, as single points on its structures, strained to their own lattices, but for r²SCAN+rVV10, which is on r²SCAN's. The other functionals had the starting moments of r²SCAN's magnetic states, and tried no others. Bader's charges are from critic2. Neighbours are listed out to 3.14 Å, or to 1.22 times the nearest one's distance if that is more, and gaps are those on the k-mesh. There is no spin–orbit coupling, zero-point motion or temperature.", "known_errors": "Values of this sort haven't been checked against measurements. In a few tests, a finer k-mesh, a thicker slab or single points in a second code, our DFT code, moved a guest's change in the relaxed work by about 0.01 eV, or under 1% of its cell's work. A harder search of 9 random cases moved none by over 0.01 eV. Those forms are included, but a face, or a guest on a site, may have a lower one too. The changes in the rigid work and the traction depend far more on the guest's form, and on how it lies to the cut: with N in AlN, two equally low forms give the first as 0.0 and −1.0 eV. ", "change_in_the_relaxed_work_eV_per_guest": {"r2SCAN": -1.79, "PBEsol": -1.77, "RPBE": -1.74, "r2SCAN+rVV10": -1.83}, "agreement_on_that_change": "The methods agree on the sign. They span 0.09 eV, or 5% of their mean size.", "change_in_the_relaxed_work_percent": {"r2SCAN": -14.2, "PBEsol": -13.2, "RPBE": -15.4, "r2SCAN+rVV10": -13.1}, "change_in_the_rigid_work_eV_per_guest": {"r2SCAN": -1.81, "PBEsol": -1.75, "RPBE": -1.69, "r2SCAN+rVV10": -1.85}, "change_in_the_peak_traction_percent": {"r2SCAN": -9.8, "PBEsol": -10.4, "RPBE": -10.8, "r2SCAN+rVV10": -9.8}, "agreement_on_the_traction's_change": "The methods agree on the sign. They span 1 percentage points, or 10% of their mean size.", "relaxed_work_of_separation_J_per_m2": {"with_guests": {"r2SCAN": 4.23, "PBEsol": 4.58, "RPBE": 3.68, "r2SCAN+rVV10": 4.76}, "clean": {"r2SCAN": 4.93, "PBEsol": 5.27, "RPBE": 4.35, "r2SCAN+rVV10": 5.48}}, "peak_traction_GPa": {"with_guests": {"r2SCAN": 31.9, "PBEsol": 32.1, "RPBE": 28.7, "r2SCAN+rVV10": 32.8}, "clean": {"r2SCAN": 35.4, "PBEsol": 35.8, "RPBE": 32.2, "r2SCAN+rVV10": 36.3}}, "cut": {"bonds_broken_in_the_cell": "8 Mo–Si of 2.62 Å, 16 Si–Si of 2.63 Å", "outermost_atoms": "4 Si on both faces", "gap_between_its_atomic_planes_ang": 1.33}, "perfect_crystal_r2SCAN": {"space_group": "I4/mmm (139)", "conventional_cell_to_which_the_indices_refer": {"a_ang": 3.202, "c_ang": 7.817}, "atoms": [{"element": "Si", "neighbours_ang": "1 Si at 2.575, 4 Mo at 2.605, 1 Mo at 2.621, 4 Si at 2.628", "bader_charge_e": -0.05}, {"element": "Mo", "neighbours_ang": "8 Si at 2.605, 2 Si at 2.621", "bader_charge_e": 0.09}]}, "guest_in_the_crystal_r2SCAN": {"distance_from_the_cut's_middle_ang": 1.97, "neighbours_ang": "2 Si at 2.629, 8 Si at 2.650, 4 Mo at 3.202", "bader_charge_e": 2.09, "expansion_along_the_normal_ang": 0.02, "starts_on_the_coarser_mesh": [{"start": "one of the search's", "ended": "as the one given"}], "structure": {"cell_ang": [[6.404, 0.0, 0.0], [0.0, 6.404, 0.0], [-1.601, -1.601, 11.745]], "atoms_ang": ["Si 0.000 0.000 0.671", "Mo 1.604 -1.598 1.958", "Si 0.002 -0.002 3.252", "Si 1.603 -1.599 4.570", "Mo 3.200 -3.198 5.873", "Si 1.601 -1.601 7.152", "Si 3.174 -3.173 8.478", "Si 3.173 -3.174 11.096", "Si -0.001 3.201 0.672", "Mo 1.603 1.597 1.957", "Si 0.001 3.203 3.250", "Si 1.603 1.599 4.578", "Mo 3.199 -0.003 5.872", "Si 1.601 1.601 7.159", "Si 3.174 -0.028 8.479", "Mo 4.803 -1.601 9.787", "Si 3.174 -0.028 11.099", "Si 3.202 0.000 0.677", "Mo 4.799 -1.599 1.957", "Si 3.200 -0.002 3.260", "Si 4.801 -1.599 4.578", "Mo 6.407 -3.199 5.869", "Si 4.803 -1.601 7.159", "Si 6.433 -3.174 8.476", "Mo 8.005 -4.803 9.787", "Si 6.432 -3.174 11.096", "Si 3.202 3.202 0.671", "Mo 4.800 1.598 1.961", "Si 3.200 3.204 3.252", "Si 4.802 1.600 4.580", "Mo 6.408 -0.002 5.873", "Si 4.804 1.602 7.158", "Si 6.433 -0.028 8.478", "Mo 8.005 -1.601 9.787", "Si 6.432 -0.029 11.096", "Al 4.803 -4.803 9.787"]}}, "guest_on_a_face_r2SCAN": {"face": "upper", "height_over_the_host's_outermost_atom_ang": -1.3, "neighbours_ang": "1 Si at 2.669, 4 Si at 2.680, 4 Si at 2.725, 4 Mo at 3.203", "bader_charge_e": 1.74, "work_function_eV": {"upper_face": 4.56, "lower_face": 4.59}, "starts_on_the_coarser_mesh": [{"start": "one of the search's", "ended": "as the one given"}], "structure": {"cell_ang": [[6.404, 0.0, 0.0], [0.0, 6.404, 0.0], [0.0, 0.0, 22.9]], "atoms_ang": ["Si -0.001 0.002 6.347", "Mo 1.603 -1.602 7.578", "Si 0.004 -0.004 8.838", "Si 1.603 -1.602 10.159", "Mo 3.204 -3.203 11.446", "Si 1.603 -1.602 12.734", "Si 3.167 -3.166 14.055", "Si 3.111 -3.110 16.703", "Si -0.001 3.198 6.347", "Mo 1.603 1.600 7.584", "Si 0.004 3.204 8.838", "Si 1.603 1.600 10.159", "Mo 3.204 -0.001 11.446", "Si 1.603 1.600 12.734", "Si 3.167 -0.038 14.055", "Mo 4.805 -1.602 15.314", "Si 3.111 -0.093 16.703", "Si 3.207 0.002 6.347", "Mo 4.805 -1.602 7.584", "Si 3.201 -0.004 8.838", "Si 4.805 -1.602 10.159", "Mo 6.406 -3.203 11.446", "Si 4.805 -1.602 12.734", "Si 6.443 -3.166 14.055", "Mo 8.007 -4.804 15.314", "Si 6.498 -3.110 16.703", "Si 3.207 3.198 6.347", "Mo 4.805 1.600 7.592", "Si 3.201 3.204 8.838", "Si 4.805 1.600 10.159", "Mo 6.406 -0.001 11.446", "Si 4.805 1.600 12.734", "Si 6.443 -0.038 14.055", "Mo 8.007 -1.602 15.314", "Si 6.498 -0.093 16.703", "Al 4.805 -4.804 15.402"]}}, "clean_slab_r2SCAN": {"work_function_eV": 4.6, "largest_move_from_the_crystal's_sites_ang": 0.11}, "rigid_opening_with_guests_r2SCAN": {"columns": ["opening_ang", "energy_J_per_m2", "traction_GPa"], "rows": ["0 | 0.0 | -0.3", "0.25 | 0.367 | 25.2", "0.45 | 0.947 | 31.4", "0.54 | 1.232 | 31.9", "0.65 | 1.58 | 31.3", "0.9 | 2.321 | 27.4", "1.4 | 3.382 | 14.6", "2.2 | 4.013 | 4.08", "apart | 4.333 | –"]}, "rigid_opening_clean_r2SCAN": {"columns": ["opening_ang", "energy_J_per_m2", "traction_GPa"], "rows": ["0 | 0.0 | 0.0", "0.25 | 0.401 | 27.4", "0.45 | 1.034 | 34.5", "0.58 | 1.489 | 35.4", "0.65 | 1.736 | 35.1", "0.9 | 2.577 | 31.8", "1.4 | 3.857 | 18.7", "2.2 | 4.687 | 5.09", "apart | 5.039 | –"]}, "run_times": ["r²SCAN relaxation of the crystal, in VASP (3 atoms): 440 s on 16 vCPUs (AMD EPYC).", "a search of cuts and their faces on the learned potential PET-MAD (9 atoms): 59 s on 16 vCPUs (Intel Xeon).", "r²SCAN relaxation of a slab, in VASP (9 atoms): 159 s on 16 vCPUs (Intel Xeon).", "r²SCAN trial of moments, in VASP (9 atoms): 284 s on 16 vCPUs (AMD EPYC).", "r²SCAN relaxation of a slab, from a shake, in VASP (9 atoms): 330 s on 16 vCPUs (AMD EPYC).", "a search of faces in a wider cell on the learned potential PET-MAD (36 atoms): 459 s on 16 vCPUs (AMD EPYC).", "r²SCAN relaxation of a slab, in VASP, 2 runs (36 atoms): 299 to 898 s each on 32 vCPUs (AMD EPYC, Intel Xeon).", "r²SCAN trial of moments, in VASP (36 atoms): 1,728 s on 32 vCPUs (AMD EPYC).", "r²SCAN relaxation of a slab, from a shake, in VASP (36 atoms): 1,895 s on 32 vCPUs (AMD EPYC).", "a search of a guest's sites on the learned potential PET-MAD (36 atoms): 81 s on 16 vCPUs (AMD EPYC).", "r²SCAN single point of the closed cell, in VASP, 3 runs (36 atoms): 225 to 669 s each on 32 vCPUs (AMD EPYC, Intel Xeon).", "r²SCAN single point of a slab, in VASP, 4 runs (36 atoms): 482 to 9,111 s each on 32 vCPUs (AMD EPYC, Intel Xeon).", "r²SCAN single point of a partly opened cut, in VASP, 14 runs (36 atoms): 454 to 891 s each on 32 vCPUs (AMD EPYC, Intel Xeon).", "PBEsol relaxation of the crystal, in VASP (3 atoms): 74 s on 16 vCPUs (AMD EPYC).", "PBEsol single point of the closed cell, in VASP, 2 runs (36 atoms): 348 to 356 s each on 32 vCPUs (AMD EPYC).", "PBEsol single point of a slab, in VASP, 4 runs (36 atoms): 273 to 378 s each on 32 vCPUs (AMD EPYC, Intel Xeon).", "PBEsol single point of a partly opened cut, in VASP, 2 runs (36 atoms): 374 to 380 s each on 32 vCPUs (AMD EPYC).", "RPBE relaxation of the crystal, in VASP (3 atoms): 117 s on 16 vCPUs (AMD EPYC).", "RPBE single point of the closed cell, in VASP, 2 runs (36 atoms): 337 to 399 s each on 32 vCPUs (AMD EPYC).", "RPBE single point of a slab, in VASP, 4 runs (36 atoms): 303 to 747 s each on 32 vCPUs (AMD EPYC).", "RPBE single point of a partly opened cut, in VASP, 2 runs (36 atoms): 360 to 376 s each on 32 vCPUs (Intel Xeon).", "r²SCAN+rVV10 single point of the closed cell, in VASP, 2 runs (36 atoms): 371 to 952 s each on 32 vCPUs (AMD EPYC).", "r²SCAN+rVV10 single point of a slab, in VASP, 4 runs (36 atoms): 496 to 1,434 s each on 32 vCPUs (AMD EPYC).", "r²SCAN+rVV10 single point of a partly opened cut, in VASP, 2 runs (36 atoms): 699 to 942 s each on 32 vCPUs (AMD EPYC).", "r²SCAN relaxation of the crystal with its guest, in VASP (36 atoms): 695 s on 32 vCPUs (Intel Xeon)."]}